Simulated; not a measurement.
{"formula": "V4MoSe10", "space_group": "R3m", "property": "orbital make-up of the electronic states", "method": {"name": "r²SCAN+rVV10, with Löwdin's projections of the states", "program": "our DFT code", "known_error": "In our tests on 61 crystals, our DFT code and VASP agreed within 0.05 eV on a centre and 1 point on a share nine times in ten, but another choice of orbitals often changes a share by 10 to 60% of itself, and typically moves a centre by 0.1 eV, or by 0.3 for an early metal's d and 0.7 for a metal's p."}, "notes": ["Our DFT code projects the states on free atoms' orbitals, made orthogonal by Löwdin's method, and our own script averages over energy, so counts and shares are approximate.", "A shell's centre is the mean energy of the middle 80% of its filled states, over all its element's atoms, and its marks are the means around their 10% and 90% points. Its count includes its share of the bonds, so a formally empty shell has one too.", "Energies are from the valence-band top, and states are counted down to −17 eV. A shell may have gaps between its marks, so its centre is a mean and needn't be a level. Weight in a distant band can pull a mark far out, and the centre too.", "The shares of the highest filled and the lowest empty state are means over any states that are degenerate with them. Those within 0.3 eV can differ, since a flatter band nearby can outweigh that state.", "The rest of the states lies in shells that aren't named, such as most elements' outer s, or in no orbital, as between the atoms. Most metals' empty p shells aren't projected on, so their neighbours' counts and shares take in part of that weight.", "These states are calculated without spin–orbit coupling, which would split Se 4p.", "The remaining notes are on the crystal's structure and ground state.", "r²SCAN+rVV10 can choose the wrong magnetic order, or give one to a crystal that really has none."], "caution": "The crystal's structure or ground state is in some doubt; see the notes after the results.", "values": {"filled_shells": {"V 3d": {"electrons_per_atom": 3.8, "centre_eV": -2.39, "lower_mark_eV": -5.9, "upper_mark_eV": -0.9}, "Mo 4d": {"electrons_per_atom": 5.2, "centre_eV": -2.85, "lower_mark_eV": null, "upper_mark_eV": -0.7}, "Se 4p": {"electrons_per_atom": 4.3, "centre_eV": -3.27, "lower_mark_eV": -5.4, "upper_mark_eV": -1.3}}, "shares_within_0.3_eV_of_the_valence_band_top_percent": {"Mo 4d": 40, "Se 4p": 38, "V 3d": 16, "the rest": 5}, "shares_within_0.3_eV_of_the_conduction_band_bottom_percent": {"V 3d": 83, "Se 4p": 10, "the rest": 6}, "shares_of_the_highest_filled_state_percent": {"Mo 4d": 45, "Se 4p": 37, "V 3d": 13, "the rest": 6}, "shares_of_the_lowest_empty_state_percent": {"V 3d": 88, "Se 4p": 7, "the rest": 5}}, "structure": {"cell": {"a": 3.329, "c": 96.254}, "sites": [["V", "3a", 0, 0, 0], ["V", "3a", 0, 0, 0.2004], ["V", "3a", 0, 0, 0.3998], ["V", "3a", 0, 0, 0.6002], ["Mo", "3a", 0, 0, 0.8003], ["Se", "3a", 0, 0, 0.05], ["Se", "3a", 0, 0, 0.0829], ["Se", "3a", 0, 0, 0.2505], ["Se", "3a", 0, 0, 0.2834], ["Se", "3a", 0, 0, 0.4498], ["Se", "3a", 0, 0, 0.4841], ["Se", "3a", 0, 0, 0.6502], ["Se", "3a", 0, 0, 0.6831], ["Se", "3a", 0, 0, 0.8507], ["Se", "3a", 0, 0, 0.8836]], "relaxed_in": "r²SCAN+rVV10", "starting_structure": "a guess, made by putting other elements into another crystal's structure, and relaxing or resizing it with learned potentials"}, "ground_state": {"method": "r²SCAN+rVV10", "program": "our DFT code", "energy_above_hull_meV_per_atom": 5, "magnetic_order": "ferrimagnetic", "kind_of_order_is_decided_in_this_method": false}, "notes_on_the_results": {"notes": ["Part of Mo 4d lies far down, among the s bands, which pull its lower mark down to −7.3 eV, so that isn't given as a value.", "The remaining notes are on the crystal's structure and ground state.", "The magnetic order is undecided, since the lowest states are too close to rank with confidence. Its opposed V moments are equal, as in an antiferromagnet, and it counts as ferrimagnetic only because no symmetry relates their sites.", "Calculated moments can open a gap as narrow as this crystal's in one that is really a metal, as r²SCAN's do in TaSe₂, though a real gap may also be wider."]}, "run_times": {"this_property": ["Our DFT code, r²SCAN+rVV10 single point with density of states (15 atoms, 10×10×10 k-mesh, 19×19×19 k-mesh for the density of states, spin-polarised): 11 min on 16 vCPUs (AMD EPYC)."]}}